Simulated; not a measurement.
{"material": "P2₁/c Ba₃As₁₄(001) on P2/c MgWO₄(010)", "family": "junctions of semiconductors and insulators", "design": {"substrate": "MgWO4", "film": "Ba3As14", "fit": 1}, "method": "One abrupt interface between two stoichiometric slabs in vacuum, at 0 K, with the film strained to the substrate. Indices are on the axes of each space group's standard setting. Each crystal was relaxed beforehand in r²SCAN+rVV10 in VASP. The learned potential PET-MAD ranked its faces and endings, and with D3 chose the arrangement, and but for magnetic metals and some other magnets set the film's thinning and inner displacements and each slab's far face, which DFT holds as they are. r²SCAN+rVV10 in our DFT code (PAW, 480 eV, dipole correction) relaxed up to 6 Å on each side of the interface, and the same atoms of each slab alone, for up to three pairs of endings. The values are those of the pair with the highest work of separation less the cost of its two cuts, which is the potential's less what the bare slabs gain in DFT. Band edges are those of the unstrained bulk crystals in HSE06, plus any spin–orbit shift from r²SCAN in VASP, lined up by the atoms' potentials in each slab's middle, and followed to the interface along any field there.", "check_against_measurements": {"summary": "The valence offsets were compared with published measurements on 103 pairs, whatever face was measured, and the conduction offsets on 40, many of them derived from measured gaps. They were 0.91 and 0.93 eV off (root mean square). Half of the valence offsets were within 0.38 eV, but 19 missed by over 1 eV, and the worst by 3.9 eV. Sorted afterwards, those with a face that is said to be made neutral by a partly filled plane, or with a warning of a field, did no better than predicting no change, and those with a gap of over 6 eV were about 1.2 eV off. The work and the dipole are unchecked. About a fifth of the library was added after this comparison: most of its magnets, ordered alloys and semimetals, every crystal of over 24 atoms, and those with Pr, Nd or a noble gas.", "properties": {"valence offset": {"bar": "missed, with a mean error in a change of 0.92 eV, against a bar of 0.35 and 1.76 for predicting no change", "least_change_taken_as_resolved": "0.95 eV"}, "conduction offset": {"bar": "missed, with a mean error in a change of 0.70 eV, against a bar of 0.35 and 1.42 for predicting no change", "least_change_taken_as_resolved": "0.95 eV"}}}, "warnings": ["Only those faces of Ba₃As₁₄ that have small cells were tried, so it may have one of lower energy.", "Nothing tests how far the two crystals would react in time, or whether this interface could be grown. Other faces, endings or oxygen contents can give very different values."], "caution": "Some of these results are doubtful; see the notes after them.", "substrate": {"formula": "MgWO4", "space_group": "P2/c", "lattice_lengths_A": [4.658, 5.651, 4.908], "face": "(010)", "cells_in_the_ending": 1, "outer_planes_before_relaxing": "MgO₂, W at 1.1 Å, O₂ at 1.5 Å, O₂ at 2.7 Å", "on_the_relaxed_bare_face": "each element's outermost atom lies at a depth of 0.0 Å for O, 0.5 Å for Mg and 1.1 Å for W", "hse06_gap_eV": 4.81, "r2scan_rvv10_gap_without_spin_orbit_coupling_eV": 3.78, "spin_orbit_coupling_included": true, "bare_ionisation_energy_eV": 7.97, "bare_electron_affinity_eV": 3.15}, "film": {"formula": "Ba3As14", "space_group": "P2_1/c", "lattice_lengths_A": [6.878, 13.681, 12.175], "face": "(001)", "cells_in_the_ending": 1, "outer_planes_before_relaxing": "As₂, As₂ at 0.5 Å, As at 1.5 Å, BaAs at 2.4 Å (the cut goes through a plane of BaAs₃, and leaves it partly filled, with As₂)", "on_the_relaxed_bare_face": "each element's outermost atom lies at a depth of 0.0 Å for As and 2.6 Å for Ba", "note": "The lattice lengths are the unstrained crystal's, and the bare levels the strained film's.", "hse06_gap_eV": 1.76, "r2scan_rvv10_gap_without_spin_orbit_coupling_eV": 1.4, "spin_orbit_coupling_included": true, "bare_ionisation_energy_eV": 6.03, "bare_electron_affinity_eV": 4.27}, "fit": "1 cell of Ba₃As₁₄(001) on 4 of MgWO₄(010), with [100] along [10-1], in 91.4 Å² and 277 atoms; the film is strained by +1.2% and −4.0% in the plane and +1.9% along its normal", "values": {"valence_offset_eV": 1.5, "conduction_offset_eV": -1.56, "work_of_separation_J_per_m2": 0.21, "shortest_distance_across_A": 2.87, "interface_dipole_eV": -0.44, "alignment": "straddling (type I), with the lower conduction edge in Ba₃As₁₄ and the higher valence edge in Ba₃As₁₄"}, "standard_errors": {}, "definitions": {"valence_offset_eV": "The film's valence edge less the substrate's.", "conduction_offset_eV": "The film's conduction edge less the substrate's.", "work_of_separation_J_per_m2": "The energy to part the interface into two relaxed slabs, with the film still strained.", "shortest_distance_across_A": "The shortest distance between an atom of the substrate and one of the film.", "interface_dipole_eV": "How far joining raises the film's levels against the substrate's, from where a common vacuum level puts them."}, "search": ["the learned potential PET-MAD, with D3's dispersion, relaxed 32 placings, and has a work of separation of 0.17 J/m² for this one", "MgWO₄ ends, before relaxing and in one cell of its face, in MgO₂, W at 1.1 Å, O₂ at 1.5 Å, O₂ at 2.7 Å", "Ba₃As₁₄ ends, before relaxing and in one cell of its face, in As₂, As₂ at 0.5 Å, As at 1.5 Å, BaAs at 2.4 Å (the cut goes through a plane of BaAs₃, and leaves it partly filled, with As₂)"], "other_endings": [], "bonding": "shortest distance across 2.87 Å (As–Mg, the film's atom first); contacts within 1.17 times their covalent radii and 0.7 Å of both atoms' shortest: As–Mg 1.1 per nm² at 2.87 Å", "structure": {"cell_A": [[4.696, 4.908, 0.0], [-9.241, 9.815, 0.0], [0.0, 0.0, 64.8]], "symbols": "O O Mg W O O O O W Mg O O O O Mg W O O O O W Mg O O O O Mg W O O O O W Mg O O O O Mg W O O O O W Mg O O O O Mg W O O O O W Mg O O O O Mg W O O O O W Mg O O O O Mg W O O O O W Mg O O O O Mg W O O O O W Mg O O O O Mg W O O O O W Mg O O O O Mg W O O O O W Mg O O O O Mg W O O O O W Mg O O O O Mg W O O O O W Mg O O O O Mg W O O O O W Mg O O O O Mg W O O O O W Mg O O O O Mg W O O O O W Mg O O O O Mg W O O O O W Mg O O As As As As As Ba As As Ba As As Ba As As As As As As As As As As Ba As As Ba As As Ba As As As As As As As As As As Ba As As Ba As As Ba As As As As As As As As As As Ba As As Ba As As Ba As As As As As As As As As As Ba As As Ba As As Ba As As As As As", "substrate_atoms": 192, "positions_from_the_learned_potential_A": [[-3.39, 9.49, 6.6], [-1.15, 7.7, 6.6], [-4.62, 6.14, 7.15], [-2.27, 8.59, 7.66], [-3.31, 7.1, 8.18], [-1.27, 5.18, 8.18], [-1.25, 7.65, 9.36], [-3.28, 9.54, 9.36], [-2.28, 6.14, 9.83], [0.07, 8.59, 10.62], [-1.09, 5.38, 10.93], [-3.47, 6.89, 10.93], [-3.46, 9.33, 12.29], [-1.07, 7.84, 12.29], [-4.61, 6.13, 12.57], [-2.26, 8.59, 13.4], [-3.29, 7.04, 13.83], [-1.28, 5.23, 13.83], [-1.26, 7.68, 15.04], [-3.27, 9.5, 15.04], [-2.28, 6.13, 15.47], [0.07, 8.59, 16.3], [-1.09, 5.39, 16.57], [-3.48, 6.88, 16.57], [-3.46, 9.33, 17.94], [-1.07, 7.84, 17.94], [-4.61, 6.13, 18.22], [-2.26, 8.59, 19.05], [-3.29, 7.04, 19.48], [-1.28, 5.23, 19.48], [-1.26, 7.68, 20.69], [-3.27, 9.5, 20.69], [-2.28, 6.13, 21.12], [0.07, 8.59, 21.95], [-1.09, 5.39, 22.23], [-3.48, 6.88, 22.23], [-3.46, 9.34, 23.61], [-1.07, 7.85, 23.6], [-4.61, 6.13, 23.9], [-2.26, 8.6, 24.71], [-3.28, 7.07, 25.14], [-1.26, 5.18, 25.13], [-1.23, 7.65, 26.36], [-3.3, 9.55, 26.4], [-2.24, 6.1, 26.79], [0.07, 8.64, 27.44], [-1.14, 5.21, 27.89], [-3.4, 6.9, 27.85], [-8.04, 9.49, 6.6], [-5.81, 7.7, 6.6], [-4.58, 11.05, 7.15], [-6.93, 8.59, 7.66], [-3.27, 12.01, 8.18], [-1.23, 10.09, 8.18], [-5.91, 7.65, 9.36], [-7.94, 9.54, 9.36], [-2.24, 11.04, 9.83], [-4.59, 8.59, 10.62], [-1.06, 10.29, 10.93], [-3.44, 11.79, 10.93], [-8.12, 9.33, 12.29], [-5.72, 7.84, 12.29], [-4.57, 11.04, 12.57], [-6.92, 8.59, 13.4], [-3.25, 11.95, 13.83], [-1.24, 10.13, 13.83], [-5.91, 7.68, 15.04], [-7.93, 9.5, 15.04], [-2.24, 11.04, 15.47], [-4.59, 8.59, 16.3], [-1.05, 10.3, 16.57], [-3.44, 11.79, 16.57], [-8.12, 9.33, 17.94], [-5.72, 7.84, 17.94], [-4.57, 11.04, 18.22], [-6.92, 8.59, 19.05], [-3.25, 11.95, 19.48], [-1.24, 10.13, 19.48], [-5.91, 7.68, 20.69], [-7.93, 9.5, 20.69], [-2.24, 11.04, 21.12], [-4.59, 8.59, 21.95], [-1.05, 10.3, 22.23], [-3.44, 11.79, 22.23], [-8.1, 9.33, 23.6], [-5.73, 7.84, 23.6], [-4.56, 11.05, 23.89], [-6.9, 8.6, 24.71], [-3.27, 11.99, 25.18], [-1.25, 10.12, 25.16], [-5.92, 7.68, 26.37], [-7.96, 9.57, 26.34], [-2.29, 11.08, 26.87], [-4.59, 8.56, 27.53], [-1.12, 10.24, 27.9], [-3.38, 11.96, 27.97], [1.24, 4.58, 6.6], [-5.77, 12.61, 6.6], [0.0, 1.23, 7.15], [2.35, 3.69, 7.66], [1.31, 2.19, 8.18], [-5.89, 10.09, 8.18], [-5.87, 12.55, 9.36], [1.34, 4.63, 9.36], [-6.9, 11.04, 9.83], [-4.55, 13.5, 10.62], [-5.72, 10.29, 10.93], [1.15, 1.98, 10.93], [1.16, 4.43, 12.29], [-5.69, 12.75, 12.29], [0.01, 1.23, 12.57], [2.36, 3.68, 13.4], [1.33, 2.14, 13.83], [-5.9, 10.13, 13.83], [-5.88, 12.59, 15.04], [1.35, 4.59, 15.04], [-6.9, 11.04, 15.47], [-4.55, 13.5, 16.3], [-5.71, 10.3, 16.57], [1.14, 1.97, 16.57], [1.16, 4.43, 17.94], [-5.69, 12.75, 17.94], [0.01, 1.23, 18.22], [2.36, 3.68, 19.05], [1.33, 2.14, 19.48], [-5.9, 10.13, 19.48], [-5.88, 12.59, 20.69], [1.35, 4.59, 20.69], [-6.9, 11.04, 21.12], [-4.55, 13.5, 21.95], [-5.71, 10.3, 22.23], [1.14, 1.97, 22.23], [1.17, 4.43, 23.57], [-5.69, 12.74, 23.58], [0.02, 1.23, 23.89], [2.36, 3.69, 24.68], [1.31, 2.19, 25.15], [-5.9, 10.13, 25.14], [-5.87, 12.56, 26.33], [1.33, 4.65, 26.32], [-6.93, 11.07, 26.85], [-4.57, 13.51, 27.36], [-5.81, 10.21, 27.91], [1.21, 2.14, 27.93], [-3.42, 4.58, 6.6], [-1.19, 2.8, 6.6], [0.04, 6.14, 7.15], [-2.31, 3.69, 7.66], [1.35, 7.1, 8.18], [3.39, 5.18, 8.18], [-1.29, 2.74, 9.36], [-3.32, 4.63, 9.36], [2.38, 6.14, 9.83], [0.03, 3.68, 10.62], [3.56, 5.38, 10.93], [1.18, 6.89, 10.93], [-3.5, 4.43, 12.29], [-1.1, 2.94, 12.29], [0.05, 6.13, 12.57], [-2.3, 3.68, 13.4], [1.37, 7.04, 13.83], [3.38, 5.23, 13.83], [-1.29, 2.77, 15.04], [-3.31, 4.59, 15.04], [2.38, 6.13, 15.47], [0.03, 3.68, 16.3], [3.57, 5.39, 16.57], [1.18, 6.88, 16.57], [-3.5, 4.43, 17.94], [-1.1, 2.94, 17.94], [0.05, 6.13, 18.22], [-2.3, 3.68, 19.05], [1.37, 7.04, 19.48], [3.38, 5.23, 19.48], [-1.29, 2.77, 20.69], [-3.31, 4.59, 20.69], [2.38, 6.13, 21.12], [0.03, 3.68, 21.95], [3.57, 5.39, 22.23], [1.18, 6.88, 22.23], [-3.5, 4.42, 23.57], [-1.11, 2.92, 23.58], [0.04, 6.13, 23.87], [-2.32, 3.66, 24.68], [1.36, 7.06, 25.14], [3.4, 5.19, 25.15], [-1.28, 2.71, 26.32], [-3.31, 4.6, 26.3], [2.37, 6.14, 26.86], [0.03, 3.66, 27.34], [3.48, 5.25, 27.92], [1.25, 7.02, 27.92], [2.96, 4.43, 57.91], [0.63, 4.49, 58.2], [-2.83, 3.14, 57.57], [-0.1, 6.82, 57.93], [3.19, 6.34, 56.47], [1.62, 2.54, 55.55], [-0.25, 5.35, 55.95], [1.68, 5.71, 54.63], [-2.95, 4.17, 54.42], [-3.32, 7.54, 54.06], [-1.17, 7.65, 53.05], [-2.96, 10.75, 52.77], [-0.44, 2.55, 52.97], [4.41, 5.06, 52.94], [-6.11, 11.71, 52.54], [-7.12, 9.52, 52.49], [-4.56, 6.85, 52.09], [1.33, 3.19, 51.47], [-1.17, 6.03, 51.13], [-3.33, 5.03, 51.07], [-1.57, 8.44, 50.64], [-3.95, 8.62, 50.59], [2.12, 6.55, 50.53], [-8.68, 9.52, 50.58], [0.62, 1.86, 49.55], [-5.36, 11.46, 49.26], [-2.09, 11.27, 48.96], [-6.71, 8.5, 47.91], [-3.58, 6.57, 47.99], [2.49, 4.5, 47.92], [0.11, 4.66, 47.85], [-2.84, 3.17, 47.44], [-0.29, 7.07, 47.36], [-2.76, 9.95, 47.02], [3.11, 6.28, 46.41], [-3.59, 13.38, 46.01], [-4.54, 11.18, 45.94], [-5.87, 8.07, 45.55], [-0.99, 10.59, 45.5], [1.56, 2.35, 45.41], [-0.3, 5.47, 45.48], [1.82, 5.63, 44.45], [-3.07, 4.11, 44.13], [-3.24, 7.5, 43.8], [-1.13, 7.65, 42.75], [-2.99, 10.77, 42.84], [-0.45, 2.53, 42.75], [4.44, 5.05, 42.68], [-6.14, 11.77, 42.31], [-7.09, 9.56, 42.23], [-4.54, 6.86, 41.85], [1.32, 3.2, 41.24], [-1.15, 6.05, 40.87], [-3.3, 5.05, 40.81], [-1.55, 8.47, 40.38], [-3.93, 8.64, 40.33], [2.14, 6.58, 40.27], [-8.66, 9.54, 40.32], [0.64, 1.88, 39.29], [-5.34, 11.48, 39.0], [-2.06, 11.3, 38.7], [-6.69, 8.53, 37.65], [-3.56, 6.59, 37.73], [2.51, 4.52, 37.66], [0.13, 4.69, 37.59], [-2.82, 3.2, 37.18], [-0.27, 7.06, 36.95], [-2.76, 9.95, 36.78], [3.17, 6.3, 36.2], [-3.57, 13.42, 35.74], [-4.55, 11.22, 35.69], [-5.86, 8.07, 35.3], [-0.97, 10.58, 35.29], [1.56, 2.37, 35.48], [-0.15, 5.42, 35.11], [2.03, 5.55, 34.19], [-3.11, 4.06, 33.87], [-3.22, 7.42, 33.66], [-1.13, 7.6, 32.55], [-2.97, 10.59, 32.67], [-4.55, 6.76, 31.68], [-1.14, 6.05, 30.61], [-3.24, 4.96, 30.73], [-1.68, 8.42, 30.23], [-4.06, 8.71, 30.32]], "relaxed_positions_A": [[-3.39, 9.49, 6.6], [-1.15, 7.7, 6.6], [-4.62, 6.14, 7.15], [-2.27, 8.59, 7.66], [-3.31, 7.1, 8.18], [-1.27, 5.18, 8.18], [-1.25, 7.65, 9.36], [-3.28, 9.54, 9.36], [-2.28, 6.14, 9.83], [0.07, 8.59, 10.62], [-1.09, 5.38, 10.93], [-3.47, 6.89, 10.93], [-3.46, 9.33, 12.29], [-1.07, 7.84, 12.29], [-4.61, 6.13, 12.57], [-2.26, 8.59, 13.4], [-3.29, 7.04, 13.83], [-1.28, 5.23, 13.83], [-1.26, 7.68, 15.04], [-3.27, 9.5, 15.04], [-2.28, 6.13, 15.47], [0.07, 8.59, 16.3], [-1.09, 5.39, 16.57], [-3.48, 6.88, 16.57], [-3.46, 9.33, 17.94], [-1.07, 7.84, 17.94], [-4.61, 6.13, 18.22], [-2.26, 8.59, 19.05], [-3.29, 7.04, 19.48], [-1.28, 5.23, 19.48], [-1.26, 7.68, 20.69], [-3.27, 9.5, 20.69], [-2.28, 6.13, 21.12], [0.07, 8.59, 21.95], [-1.09, 5.39, 22.23], [-3.48, 6.88, 22.23], [-3.45, 9.34, 23.62], [-1.07, 7.86, 23.61], [-4.61, 6.13, 23.9], [-2.26, 8.6, 24.72], [-3.27, 7.06, 25.14], [-1.26, 5.18, 25.13], [-1.22, 7.65, 26.37], [-3.3, 9.54, 26.39], [-2.24, 6.1, 26.8], [0.08, 8.63, 27.46], [-1.14, 5.21, 27.9], [-3.42, 6.89, 27.84], [-8.04, 9.49, 6.6], [-5.81, 7.7, 6.6], [-4.58, 11.05, 7.15], [-6.93, 8.59, 7.66], [-3.27, 12.01, 8.18], [-1.23, 10.09, 8.18], [-5.91, 7.65, 9.36], [-7.94, 9.54, 9.36], [-2.24, 11.04, 9.83], [-4.59, 8.59, 10.62], [-1.06, 10.29, 10.93], [-3.44, 11.79, 10.93], [-8.12, 9.33, 12.29], [-5.72, 7.84, 12.29], [-4.57, 11.04, 12.57], [-6.92, 8.59, 13.4], [-3.25, 11.95, 13.83], [-1.24, 10.13, 13.83], [-5.91, 7.68, 15.04], [-7.93, 9.5, 15.04], [-2.24, 11.04, 15.47], [-4.59, 8.59, 16.3], [-1.05, 10.3, 16.57], [-3.44, 11.79, 16.57], [-8.12, 9.33, 17.94], [-5.72, 7.84, 17.94], [-4.57, 11.04, 18.22], [-6.92, 8.59, 19.05], [-3.25, 11.95, 19.48], [-1.24, 10.13, 19.48], [-5.91, 7.68, 20.69], [-7.93, 9.5, 20.69], [-2.24, 11.04, 21.12], [-4.59, 8.59, 21.95], [-1.05, 10.3, 22.23], [-3.44, 11.79, 22.23], [-8.1, 9.33, 23.61], [-5.73, 7.84, 23.61], [-4.57, 11.05, 23.9], [-6.9, 8.6, 24.72], [-3.26, 11.99, 25.18], [-1.24, 10.13, 25.18], [-5.91, 7.67, 26.38], [-7.96, 9.56, 26.34], [-2.28, 11.07, 26.86], [-4.59, 8.56, 27.53], [-1.13, 10.23, 27.92], [-3.38, 11.95, 27.97], [1.24, 4.58, 6.6], [-5.77, 12.61, 6.6], [0.0, 1.23, 7.15], [2.35, 3.69, 7.66], [1.31, 2.19, 8.18], [-5.89, 10.09, 8.18], [-5.87, 12.55, 9.36], [1.34, 4.63, 9.36], [-6.9, 11.04, 9.83], [-4.55, 13.5, 10.62], [-5.72, 10.29, 10.93], [1.15, 1.98, 10.93], [1.16, 4.43, 12.29], [-5.69, 12.75, 12.29], [0.01, 1.23, 12.57], [2.36, 3.68, 13.4], [1.33, 2.14, 13.83], [-5.9, 10.13, 13.83], [-5.88, 12.59, 15.04], [1.35, 4.59, 15.04], [-6.9, 11.04, 15.47], [-4.55, 13.5, 16.3], [-5.71, 10.3, 16.57], [1.14, 1.97, 16.57], [1.16, 4.43, 17.94], [-5.69, 12.75, 17.94], [0.01, 1.23, 18.22], [2.36, 3.68, 19.05], [1.33, 2.14, 19.48], [-5.9, 10.13, 19.48], [-5.88, 12.59, 20.69], [1.35, 4.59, 20.69], [-6.9, 11.04, 21.12], [-4.55, 13.5, 21.95], [-5.71, 10.3, 22.23], [1.14, 1.97, 22.23], [1.17, 4.43, 23.58], [-5.7, 12.74, 23.59], [0.01, 1.22, 23.89], [2.36, 3.69, 24.69], [1.31, 2.18, 25.16], [-5.9, 10.13, 25.15], [-5.87, 12.55, 26.33], [1.34, 4.64, 26.33], [-6.92, 11.06, 26.85], [-4.56, 13.5, 27.37], [-5.8, 10.21, 27.92], [1.21, 2.12, 27.94], [-3.42, 4.58, 6.6], [-1.19, 2.8, 6.6], [0.04, 6.14, 7.15], [-2.31, 3.69, 7.66], [1.35, 7.1, 8.18], [3.39, 5.18, 8.18], [-1.29, 2.74, 9.36], [-3.32, 4.63, 9.36], [2.38, 6.14, 9.83], [0.03, 3.68, 10.62], [3.56, 5.38, 10.93], [1.18, 6.89, 10.93], [-3.5, 4.43, 12.29], [-1.1, 2.94, 12.29], [0.05, 6.13, 12.57], [-2.3, 3.68, 13.4], [1.37, 7.04, 13.83], [3.38, 5.23, 13.83], [-1.29, 2.77, 15.04], [-3.31, 4.59, 15.04], [2.38, 6.13, 15.47], [0.03, 3.68, 16.3], [3.57, 5.39, 16.57], [1.18, 6.88, 16.57], [-3.5, 4.43, 17.94], [-1.1, 2.94, 17.94], [0.05, 6.13, 18.22], [-2.3, 3.68, 19.05], [1.37, 7.04, 19.48], [3.38, 5.23, 19.48], [-1.29, 2.77, 20.69], [-3.31, 4.59, 20.69], [2.38, 6.13, 21.12], [0.03, 3.68, 21.95], [3.57, 5.39, 22.23], [1.18, 6.88, 22.23], [-3.49, 4.42, 23.58], [-1.11, 2.93, 23.59], [0.04, 6.13, 23.88], [-2.32, 3.66, 24.69], [1.37, 7.05, 25.14], [3.4, 5.19, 25.16], [-1.28, 2.7, 26.33], [-3.31, 4.59, 26.31], [2.37, 6.13, 26.86], [0.04, 3.66, 27.36], [3.49, 5.24, 27.93], [1.26, 7.01, 27.92], [2.97, 4.43, 57.92], [0.64, 4.49, 58.21], [-2.82, 3.15, 57.58], [-0.09, 6.83, 57.94], [3.2, 6.34, 56.48], [1.63, 2.54, 55.56], [-0.24, 5.35, 55.96], [1.69, 5.71, 54.64], [-2.94, 4.17, 54.43], [-3.31, 7.54, 54.07], [-1.16, 7.66, 53.06], [-2.95, 10.75, 52.78], [-0.43, 2.55, 52.98], [4.42, 5.06, 52.95], [-6.1, 11.71, 52.55], [-7.11, 9.53, 52.5], [-4.55, 6.85, 52.1], [1.34, 3.19, 51.48], [-1.16, 6.03, 51.14], [-3.32, 5.03, 51.08], [-1.56, 8.45, 50.65], [-3.94, 8.62, 50.6], [2.13, 6.56, 50.54], [-8.67, 9.52, 50.59], [0.63, 1.86, 49.55], [-5.35, 11.46, 49.27], [-2.08, 11.28, 48.97], [-6.7, 8.51, 47.92], [-3.57, 6.57, 47.99], [2.5, 4.5, 47.93], [0.12, 4.67, 47.86], [-2.83, 3.18, 47.45], [-0.28, 7.08, 47.37], [-2.75, 9.95, 47.03], [3.12, 6.29, 46.42], [-3.58, 13.39, 46.02], [-4.53, 11.18, 45.94], [-5.86, 8.07, 45.56], [-0.98, 10.59, 45.51], [1.57, 2.35, 45.41], [-0.29, 5.48, 45.49], [1.83, 5.63, 44.45], [-3.06, 4.11, 44.13], [-3.23, 7.5, 43.81], [-1.12, 7.66, 42.76], [-2.98, 10.78, 42.85], [-0.44, 2.53, 42.76], [4.45, 5.05, 42.69], [-6.13, 11.77, 42.32], [-7.08, 9.56, 42.24], [-4.53, 6.86, 41.86], [1.33, 3.2, 41.25], [-1.14, 6.05, 40.88], [-3.29, 5.06, 40.82], [-1.54, 8.47, 40.39], [-3.92, 8.65, 40.34], [2.15, 6.58, 40.28], [-8.65, 9.55, 40.33], [0.65, 1.89, 39.29], [-5.33, 11.49, 39.01], [-2.05, 11.3, 38.71], [-6.68, 8.53, 37.66], [-3.55, 6.6, 37.74], [2.52, 4.52, 37.67], [0.14, 4.69, 37.6], [-2.81, 3.2, 37.19], [-0.25, 7.07, 36.97], [-2.75, 9.96, 36.78], [3.18, 6.31, 36.22], [-3.57, 13.42, 35.77], [-4.57, 11.23, 35.73], [-5.84, 8.07, 35.3], [-0.94, 10.57, 35.32], [1.55, 2.38, 35.45], [-0.13, 5.47, 35.1], [2.06, 5.58, 34.2], [-3.08, 4.11, 33.76], [-3.27, 7.41, 33.7], [-1.15, 7.54, 32.62], [-2.95, 10.58, 32.72], [-4.6, 6.76, 31.69], [-1.19, 6.02, 30.65], [-3.33, 4.99, 30.66], [-1.71, 8.42, 30.3], [-4.08, 8.7, 30.35]], "largest_force_eV_per_A": 0.02}, "notes_on_the_results": {"warnings": ["Alone, the slab of Ba₃As₁₄ has states deep in its gap, as a face that isn't fully reconstructed does. Its bare levels, the dipole and the work may therefore be far from a real surface's, and so may the line-up where the crystals hardly bond."]}, "run_times": ["structure search with the learned potential PET-MAD and D3 (277 atoms): 725 s on 16 vCPUs (AMD EPYC).", "r²SCAN+rVV10 potentials and edges of a bulk crystal in our DFT code, 2 runs (12 to 34 atoms): 5 to 16 s each on 16 vCPUs (AMD EPYC).", "HSE06 band edges of a bulk crystal in our DFT code (12 atoms): 13 s on 16 vCPUs (AMD EPYC).", "HSE06 band edges of a bulk crystal in our DFT code (34 atoms): 66 s on 60 vCPUs (Intel Xeon).", "r²SCAN+rVV10 relaxation of a slab in our DFT code, 3 runs (85 to 277 atoms): 195 to 2,402 s each on 16 vCPUs (AMD EPYC).", "r²SCAN+rVV10 single point of a slab in our DFT code, 3 runs (85 to 277 atoms): 68 to 742 s each on 16 vCPUs (AMD EPYC, Intel Xeon)."]}